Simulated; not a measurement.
{"formula": "La6MnGe2S14", "space_group": "P3", "property": "a calculation that gave no result", "of": {"calculation": "the electrons' response", "settings": {"functional": "hse06"}}, "method": {"name": "the electrons' response in HSE06, for the crystal as relaxed in r²SCAN", "program": "dft"}, "notes": ["The remaining notes are on the crystal's structure and ground state.", "r²SCAN can choose the wrong magnetic order, or give one to a crystal that really has none."], "caution": "The crystal's structure or ground state is in some doubt; see the notes after the results.", "structure": {"cell": {"a": 10.392, "c": 5.843}, "sites": [["La", "3d", 0.1245, 0.3567, 0], ["La", "3d", 0.3563, 0.2307, 0.5061], ["Mn", "1a", 0, 0, 0.2395], ["Ge", "1b", "1/3", "2/3", 0.5827], ["Ge", "1c", "2/3", "1/3", 0.0909], ["S", "1b", "1/3", "2/3", 0.2103], ["S", "1c", "2/3", "1/3", 0.7178], ["S", "3d", 0.0864, 0.2436, 0.4753], ["S", "3d", 0.1089, 0.5883, 0.732], ["S", "3d", 0.2435, 0.1595, 0], ["S", "3d", 0.5216, 0.1084, 0.2381]], "relaxed_in": "r²SCAN", "starting_structure": "a guess, made by putting other elements into another crystal's structure, and relaxing or resizing it with learned potentials"}, "ground_state": {"method": "r²SCAN", "program": "dft", "energy_above_hull_meV_per_atom": 0, "magnetic_order": "antiferromagnetic"}, "notes_on_the_results": {"notes": ["The electrons settled in another magnetic state.", "The remaining notes are on the crystal's structure and ground state.", "Without a U, the gap in r²SCAN of a compound with moments on an open d shell can be several times too narrow."]}, "run_times": {"this_calculation": ["HSE06 single point (46 atoms, 8 k-points, spin-polarised): 3.4 min on 16 vCPUs (AMD EPYC).", "HSE06 DFPT permittivity and Born charges with their ground state (46 atoms, 8 k-points, spin-polarised): 9.3 h on 32 vCPUs (AMD EPYC).", "Together these used 299 vCPU-hours."]}}